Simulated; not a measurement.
{"formula": "RbPu2SbS8", "space_group": "Cm", "property": "Bader charges", "method": {"name": "r²SCAN+rVV10, with Bader's analysis of the density", "program": "our DFT code", "known_error": "In our tests on over 100 crystals, our DFT code's and VASP's mean charges of an element differed by 0.01 e in the median, and by about 0.3 e at most, in perchlorates, where our DFT code's match a calculation with all the electrons."}, "notes": ["Sites are numbered by element in the order of the structure's list, and are given only where an element's atoms differ by 0.05 e or more.", "A Bader charge is not an oxidation state: in a salt it's usually smaller, and in an alloy it also counts how the atoms share the space.", "Our own script averages the atoms' charges, and gives any maximum of the density on a bond between two like atoms of a non-metal or metalloid to those atoms.", "The values leave out spin–orbit coupling.", "The remaining notes are on the crystal's structure and ground state.", "A partly filled 5f shell has several states in r²SCAN, and a calculation can end in one that is up to 0.1 eV per atom above the lowest, with another gap and another ranking of the magnetic orders.", "r²SCAN puts the filled 5f levels of plutonium too high and the empty ones too low, so the real gap may be much wider than r²SCAN's.", "r²SCAN+rVV10 can choose the wrong magnetic order, or give one to a crystal that really has none."], "caution": "The crystal's structure or ground state is in some doubt; see the notes after the results.", "structure": {"cell": {"a": 7.946, "b": 11.151, "c": 7.124, "beta": 106.4}, "sites": [["Rb", "2a", 0, 0, 0], ["Pu", "4b", 0.1292, 0.2489, 0.533], ["Sb", "2a", 0.4553, 0, 0.8377], ["S", "2a", 0.1584, 0, 0.6098], ["S", "2a", 0.6412, 0, 0.6177], ["S", "4b", 0.3096, 0.3519, 0.2931], ["S", "4b", 0.3224, 0.1679, 0.2836], ["S", "4b", 0.446, 0.2378, 0.8013]], "relaxed_in": "r²SCAN+rVV10", "starting_structure": "a guess, made by putting other elements into another crystal's structure, and relaxing or resizing it with learned potentials"}, "values": {"mean_charges_e": {"Rb": 0.82, "Pu": 1.94, "Sb": 1.26, "S": -0.75}, "charges_of_unlike_sites_e": {"S1": -0.96, "S2": -0.94, "S3": -0.5, "S4": -0.49, "S5": -1.03}, "mean_basin_volumes_Å3": {"Rb": 25.1, "Pu": 18.2, "Sb": 25.4, "S": 27.0}}, "ground_state": {"method": "r²SCAN+rVV10", "program": "our DFT code", "energy_above_hull_meV_per_atom": 0, "magnetic_order": "ferromagnetic", "kind_of_order_is_decided_in_this_method": false}, "notes_on_the_results": {"notes": ["The remaining notes are on the crystal's structure and ground state.", "The ground state's moments on plutonium are the spins alone, without the orbital moments that spin–orbit coupling brings. The real moments on plutonium, and their order, may be quite different, or they may vanish.", "The magnetic order is undecided, since the lowest states are too close to rank with confidence."]}, "run_times": {"this_property": ["Our DFT code, r²SCAN+rVV10 single point with Bader charges (12 atoms, 128 k-points, spin-polarised): 2.3 min on 16 vCPUs (Intel Xeon)."]}}